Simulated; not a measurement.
{"formula": "AgRhGeS4", "space_group": "Imma", "property": "effective masses", "method": {"name": "r²SCAN without spin–orbit coupling or phonons, as the bare bands' conductivity masses, averaged over each edge's carriers at 300 K", "program": "The DFT code and BoltzTraP2 26.3.1", "known_error": "We have no test on the edges of a gap that may lie between d levels, whose masses depend strongly on the functional."}, "notes": ["A carrier's mass is the harmonic mean over directions.", "The distance to the next band is the least at one k-point, among the states within 0.1 eV of the edge.", "Coordinates of k are in the reciprocal axes of the conventional cell.", "The remaining notes are on the crystal's structure and ground state.", "r²SCAN puts Cu's and Ag's filled d levels too high, so such a compound's gap is typically 0.6 to 1.1 eV too narrow, and can close."], "caution": "Some of these results are doubtful; see the notes after them.", "values": {"electron_mass_mₑ": 0.55, "electron_masses_by_direction_mₑ": {"along a": 0.45, "along c": 0.58, "along b": 0.68}, "electron_density_of_states_mass_mₑ": 0.6, "effective_density_of_conduction_states_at_300_K_per_cm3": 1.2e+19, "conduction_bottom_at": "Γ", "distance_to_the_next_conduction_band_eV": 0.1, "hole_mass_mₑ": 0.83, "hole_masses_by_direction_mₑ": {"along b": 0.39, "along c": 1.4, "along a": 2.9}, "hole_density_of_states_mass_mₑ": 1.7, "effective_density_of_valence_states_at_300_K_per_cm3": 5.5e+19, "valence_top_at": "near k = (0, 0, 0.25)", "distance_to_the_next_valence_band_eV": 0.02}, "structure": {"cell": {"a": 7.206, "b": 7.272, "c": 10.053}, "sites": [["Ag", "4e", 0, 0.25, 0.6177], ["Rh", "4a", 0, 0, 0], ["Ge", "4c", 0.25, 0.25, 0.25], ["S", "8h", 0, 0.0218, 0.2357], ["S", "8i", 0.2136, 0.25, 0.0132]], "relaxed_in": "r²SCAN", "starting_structure": "a guess, made by putting other elements into another crystal's structure, and relaxing or resizing it with learned potentials"}, "ground_state": {"method": "r²SCAN", "program": "dft", "energy_above_hull_meV_per_atom": 0, "magnetic_order": "none"}, "notes_on_the_results": {"notes": ["HSE06 puts the valence top at Γ, so the holes' masses may differ from these."]}, "run_times": {"this_property": ["r²SCAN single point with band energies (14 atoms, 48 k-points, bands at 38 k-points): 12 s on 4 vCPUs (AMD EPYC).", "r²SCAN single point with band energies, 5 runs (14 atoms, 48 k-points): from 16 s (bands at 249 k-points) to 22 s (bands at 320 k-points) on 16 vCPUs (AMD EPYC), summing to 96 s.", "BoltzTraP2, band interpolation and Boltzmann transport (14 atoms, 7 bands, 746 irreducible k-points): 28 s on 4 vCPUs (Intel Xeon).", "Together these used 28 vCPU-minutes."]}}